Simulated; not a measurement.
{"formula": "ScMgSi", "space_group": "I4/mmm", "property": "Bader charges", "method": {"name": "r²SCAN, with Bader's analysis of the density", "program": "our DFT code", "known_error": "In our tests on over 100 crystals, our DFT code's and VASP's mean charges of an element differed by 0.01 e in the median, and by about 0.3 e at most, in perchlorates, where our DFT code's match a calculation with all the electrons."}, "notes": ["A Bader charge is not an oxidation state: in a salt it's usually smaller, and in an alloy it also counts how the atoms share the space.", "Our own script averages the atoms' charges, and gives any maximum of the density on a bond between two like atoms of a non-metal or metalloid to those atoms.", "Electrons between the atoms, as in an electride, count as an atom's unless the density has a maximum there."], "values": {"mean_charges_e": {"Sc": 1.51, "Mg": 1.46, "Si": -2.64}, "mean_basin_volumes_Å3": {"Sc": 12.5, "Mg": 6.6, "Si": 35.9}, "electrons_outside_the_atoms_per_formula_unit": 0.33}, "structure": {"cell": {"a": 3.983, "c": 14.53}, "sites": [["Sc", "4e", 0, 0, 0.1723], ["Mg", "4c", 0, 0.5, 0], ["Si", "4e", 0, 0, 0.3614]], "relaxed_in": "r²SCAN", "starting_structure": "a guess, made by putting other elements into a structure that a learned potential had relaxed, and scaling its cell"}, "ground_state": {"method": "r²SCAN", "program": "our DFT code", "energy_above_hull_meV_per_atom": 61, "magnetic_order": "none"}, "notes_on_the_results": {"notes": ["The density has maxima away from the nuclei, whose 0.33 electrons per formula unit belong to no atom.", "The basins leave out 5% of the cell, where the density is under 0.001 electrons per bohr³ or belongs to no atom."]}, "run_times": {"this_property": ["Our DFT code, r²SCAN single point with Bader charges (6 atoms, 800 k-points): 20 s on 4 vCPUs (Intel Xeon)."]}}